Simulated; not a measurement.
{"formula": "FrRb2Au3Sb2", "space_group": "R-3m", "property": "Bader charges", "method": {"name": "r²SCAN+rVV10, with Bader's analysis of the density", "program": "our DFT code", "known_error": "In our tests on over 100 crystals, our DFT code's and VASP's mean charges of an element differed by 0.01 e in the median, and by about 0.3 e at most, in perchlorates, where our DFT code's match a calculation with all the electrons."}, "notes": ["A Bader charge is not an oxidation state: in a salt it's usually smaller, and in an alloy it also counts how the atoms share the space.", "Our own script averages the atoms' charges, and gives any maximum of the density on a bond between two like atoms of a non-metal or metalloid to those atoms.", "The values leave out spin–orbit coupling.", "The remaining notes are on the crystal's structure and ground state.", "Nearly all the compounds of Fr from which the hull is built are copies of like elements' compounds, so a missing competing phase is likelier than usual.", "The gap in r²SCAN+rVV10 is typically 20 to 30% too narrow, by our tests."], "values": {"mean_charges_e": {"Fr": 0.74, "Rb": 0.76, "Au": -0.53, "Sb": -0.33}, "mean_basin_volumes_Å3": {"Fr": 43.7, "Rb": 27.4, "Au": 30.1, "Sb": 39.6}}, "structure": {"cell": {"a": 6.511, "c": 21.9}, "sites": [["Fr", "3a", 0, 0, 0], ["Rb", "6c", 0, 0, 0.4197], ["Au", "9d", 0.5, 0, 0.5], ["Sb", "6c", 0, 0, 0.2527]], "relaxed_in": "r²SCAN+rVV10", "starting_structure": "a guess, made by putting other elements into another crystal's structure, with its cell estimated from like compounds, by learned potentials and a fit to DFT's volumes"}, "ground_state": {"method": "r²SCAN+rVV10", "program": "our DFT code", "energy_above_hull_meV_per_atom": 0, "magnetic_order": "none"}, "run_times": {"this_property": ["Our DFT code, r²SCAN+rVV10 single point with Bader charges (8 atoms, 196 k-points): 59 s on 4 vCPUs (Intel Xeon)."]}}